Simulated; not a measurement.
{"material": "amorphous Si₇₀Sc₃₀ oxynitride with 6% N", "family": "silicate, aluminate and oxynitride glasses", "design": {"Al": 0, "Mg": 0, "Sr": 0, "La": 0, "Y": 0, "Sc": 30, "Ta": 0, "Ti": 0, "nitrogen": 6}, "nominal_atomic_percent": {"Si": 25.04, "Sc": 10.73, "O": 60.38, "N": 3.85}, "method": "One small cell of this glass, which a learned potential quenched from the melt. r²SCAN in the DFT code relaxed the atoms without spin, in a cell whose volume the potential had set, and HSE06 was run on the result. A gap lies between a cell's highest filled and lowest empty levels at Γ, so tail and defect states count. The formation energy is from the elements' crystals and O₂ and N₂ molecules, with no correction. The quench is many orders of magnitude faster than any real melt's, and the glass has no hydrogen or pores, so a deposited film may be denser or lighter. This composition may crystallise, unmix or lose nitrogen when it is really melted.", "check_against_measurements": "None of these values has been checked against measurements.", "atoms_in_the_cell": {"N": 3, "O": 49, "Sc": 9, "Si": 20}, "shows_crystalline_order": false, "formation_energy_ev_per_atom": -3.007, "r2scan_gap_ev": 3.841, "hse06_gap_ev": 5.118, "relaxation": {"converged": true, "steps": 8, "energy_change_ev": -0.12, "largest_force_left_ev_per_angstrom": 0.049}, "structure_from_the_learned_potential": {"cubic_cell_side_angstrom": 10.367, "positions_angstrom": {"N": [[6.852, 1.871, 10.232], [9.764, 5.388, 1.337], [6.189, 8.601, 3.681]], "O": [[6.18, 5.941, 2.904], [7.775, 5.3, 7.341], [9.727, 5.268, 5.64], [0.548, 3.192, 6.942], [3.979, 9.569, 4.955], [9.375, 6.51, 9.228], [7.37, 9.593, 9.567], [5.562, 2.961, 8.073], [10.184, 2.778, 1.242], [4.624, 10.347, 2.153], [8.421, 7.303, 2.645], [5.741, 4.635, 0.265], [5.559, 0.323, 8.202], [2.85, 1.818, 6.503], [3.691, 7.027, 0.488], [4.941, 5.538, 7.584], [3.295, 4.339, 2.437], [6.046, 8.056, 7.851], [0.989, 0.944, 8.266], [5.514, 2.898, 1.939], [6.341, 1.08, 3.884], [10.182, 0.452, 2.513], [7.472, 3.95, 5.103], [4.461, 3.695, 4.831], [0.7, 0.724, 5.697], [1.738, 1.123, 0.778], [7.837, 3.501, 2.134], [3.851, 7.472, 3.162], [4.156, 1.717, 9.957], [7.815, 9.857, 6.936], [2.64, 3.901, 8.285], [10.064, 3.775, 3.591], [3.525, 7.657, 8.104], [0.213, 4.187, 9.379], [1.381, 7.35, 9.558], [1.923, 4.424, 4.81], [0.012, 8.278, 7.431], [3.014, 9.276, 10.151], [8.026, 4.246, 10.041], [9.92, 8.965, 4.367], [7.561, 6.633, 5.048], [9.355, 0.608, 0.132], [4.679, 7.207, 5.681], [0.496, 6.273, 3.548], [0.324, 8.186, 1.877], [2.843, 2.116, 3.531], [7.28, 10.224, 1.718], [1.938, 9.649, 3.219], [0.991, 5.818, 7.514]], "Sc": [[4.021, 3.655, 6.928], [3.223, 8.823, 1.86], [2.594, 0.517, 4.768], [9.628, 9.565, 6.202], [4.606, 5.694, 1.754], [2.533, 0.658, 9.375], [3.802, 1.89, 1.669], [6.5, 4.744, 8.64], [6.332, 3.045, 3.855]], "Si": [[6.741, 9.525, 8.065], [7.097, 7.116, 3.562], [9.921, 6.793, 2.313], [6.754, 3.4, 0.821], [0.128, 1.221, 1.126], [1.108, 4.291, 8.037], [8.099, 5.261, 5.781], [5.57, 1.685, 9.105], [9.426, 5.11, 10.043], [6.158, 10.176, 2.91], [3.099, 3.711, 3.91], [0.397, 4.95, 4.477], [4.83, 7.134, 7.277], [0.327, 9.385, 3.046], [4.646, 8.214, 4.412], [7.738, 0.407, 0.255], [1.233, 1.722, 6.882], [2.932, 7.727, 9.596], [9.453, 3.879, 2.12], [0.31, 7.036, 8.367]]}}, "structure_relaxed_by_dft": {"cubic_cell_side_angstrom": 10.367, "positions_angstrom": {"N": [[6.843, 1.858, 10.218], [9.752, 5.379, 1.343], [6.186, 8.596, 3.702]], "O": [[6.164, 5.955, 2.898], [7.811, 5.288, 7.346], [9.738, 5.274, 5.622], [0.521, 3.185, 6.953], [3.983, 9.581, 4.988], [9.384, 6.514, 9.251], [7.357, 9.573, 9.57], [5.54, 2.968, 8.066], [10.189, 2.757, 1.251], [4.595, 10.333, 2.178], [8.42, 7.288, 2.658], [5.738, 4.588, 0.27], [5.561, 0.329, 8.199], [2.849, 1.897, 6.433], [3.705, 7.039, 0.479], [4.991, 5.551, 7.589], [3.333, 4.377, 2.434], [6.079, 8.071, 7.791], [1.055, 0.922, 8.21], [5.54, 2.822, 1.95], [6.312, 1.048, 3.93], [10.12, 0.439, 2.556], [7.48, 3.937, 5.109], [4.463, 3.717, 4.835], [0.725, 0.737, 5.673], [1.679, 1.055, 0.808], [7.836, 3.477, 2.134], [3.833, 7.52, 3.152], [4.136, 1.718, 9.946], [7.842, 9.908, 6.949], [2.635, 3.936, 8.246], [10.055, 3.772, 3.59], [3.556, 7.649, 8.089], [0.216, 4.183, 9.381], [1.406, 7.34, 9.548], [1.925, 4.418, 4.784], [0.007, 8.305, 7.46], [3.016, 9.267, 10.134], [8.033, 4.241, 10.037], [9.902, 8.943, 4.405], [7.555, 6.611, 5.047], [9.329, 0.594, 0.146], [4.674, 7.188, 5.658], [0.5, 6.271, 3.536], [0.316, 8.196, 1.902], [2.879, 2.14, 3.487], [7.255, 10.244, 1.733], [1.911, 9.661, 3.242], [0.959, 5.826, 7.523]], "Sc": [[4.018, 3.692, 6.914], [3.16, 8.829, 1.858], [2.632, 0.546, 4.749], [9.651, 9.601, 6.23], [4.628, 5.721, 1.73], [2.489, 0.658, 9.425], [3.849, 1.901, 1.662], [6.529, 4.723, 8.624], [6.347, 3.008, 3.888]], "Si": [[6.756, 9.541, 8.05], [7.094, 7.112, 3.569], [9.918, 6.792, 2.317], [6.761, 3.377, 0.824], [0.079, 1.186, 1.165], [1.086, 4.296, 8.027], [8.114, 5.255, 5.779], [5.556, 1.687, 9.096], [9.427, 5.104, 10.048], [6.146, 10.162, 2.933], [3.123, 3.729, 3.893], [0.4, 4.948, 4.456], [4.86, 7.138, 7.256], [0.302, 9.379, 3.092], [4.632, 8.23, 4.416], [7.713, 0.385, 0.257], [1.251, 1.743, 6.845], [2.958, 7.728, 9.58], [9.452, 3.87, 2.116], [0.302, 7.052, 8.375]]}}, "run_times": ["a learned potential's quench at 7 K/ps in LAMMPS, 4 melts to a run, 4 runs (397 to 400 atoms): 2,859 to 3,387 s each on 4 vCPUs (AMD EPYC).", "a learned potential's quench of 6 small cells in LAMMPS (81 atoms): 245 s on 4 vCPUs (AMD EPYC).", "r²SCAN relaxation, 6 runs (81 atoms): 31 to 70 s each on 16 vCPUs (Intel Xeon).", "r²SCAN single point, 6 runs (81 atoms): 9 to 18 s each on 16 vCPUs (Intel Xeon).", "HSE06 single point, 6 runs (81 atoms): 18 to 40 s each on 16 vCPUs (Intel Xeon)."]}